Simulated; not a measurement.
{"formula": "Ra3In4O9", "space_group": "R-3m", "property": "Bader charges", "method": {"name": "r²SCAN, with Bader's analysis of the density", "program": "our DFT code", "known_error": "In our tests on over 100 crystals, our DFT code's and VASP's mean charges of an element differed by 0.01 e in the median, and by about 0.3 e at most, in perchlorates, where our DFT code's match a calculation with all the electrons."}, "notes": ["A Bader charge is not an oxidation state: in a salt it's usually smaller, and in an alloy it also counts how the atoms share the space.", "Our own script averages the atoms' charges, and gives any maximum of the density on a bond between two like atoms of a non-metal or metalloid to those atoms.", "The values leave out spin–orbit coupling.", "The remaining notes are on the crystal's structure and ground state.", "Nearly all the compounds of Ra from which the hull is built are copies of like elements' compounds, so a missing competing phase is likelier than usual.", "The gap of an oxide of Zn, Cd, In or tetravalent Sn in r²SCAN is often half the real one."], "values": {"mean_charges_e": {"Ra": 1.59, "In": 1.9, "O": -1.38}, "mean_basin_volumes_Å3": {"Ra": 26.7, "In": 12.0, "O": 13.9}}, "structure": {"cell": {"a": 5.971, "c": 24.62}, "sites": [["Ra", "3a", 0, 0, 0], ["Ra", "6c", 0, 0, 0.4217], ["In", "6c", 0, 0, 0.1595], ["In", "6c", 0, 0, 0.2822], ["O", "9e", 0.5, 0, 0], ["O", "18h", 0.1599, 0.8401, 0.777]], "relaxed_in": "r²SCAN", "starting_structure": "a guess, made by putting other elements into another crystal's structure, with its cell estimated from like compounds, by learned potentials and a fit to DFT's volumes"}, "ground_state": {"method": "r²SCAN", "program": "our DFT code", "energy_above_hull_meV_per_atom": 0, "magnetic_order": "none"}, "notes_on_the_results": {"notes": ["The remaining notes are on the crystal's structure and ground state.", "The crystal's relaxation began in space group R32 with 16 atoms in the primitive cell, and ended within 0.03 Å of the higher symmetry of space group R-3m."]}, "run_times": {"this_property": ["Our DFT code, r²SCAN single point with Bader charges (16 atoms, 196 k-points): 53 s on 4 vCPUs (Intel Xeon)."]}}